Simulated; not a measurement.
{"formula": "La3PtGa3", "space_group": "C2/m", "property": "orbital make-up of the electronic states", "method": {"name": "r²SCAN, with Löwdin's projections of the states", "program": "our DFT code", "known_error": "In our tests on 61 crystals, our DFT code and VASP agreed within 0.05 eV on a centre and 1 point on a share nine times in ten, but another choice of orbitals often changes a share by 10 to 60% of itself, and typically moves a centre by 0.1 eV, or by 0.3 for an early metal's d and 0.7 for a metal's p."}, "notes": ["Our DFT code projects the states on free atoms' orbitals, made orthogonal by Löwdin's method, and our own script averages over energy, so counts and shares are approximate.", "A shell's centre is the mean energy of the middle 80% of its filled states, over all its element's atoms, and its marks are the means around their 10% and 90% points. Its count includes its share of the bonds, so a formally empty shell has one too.", "Energies are from the Fermi level, and states are counted down to −12 eV, or −17 for La 5d, Ga 4s and Ga 4p. A shell may have gaps between its marks, so its centre is a mean and needn't be a level. Weight in a distant band can pull a mark far out, and the centre too.", "Densities of states are of both spins, and are converged to about 5%, except beside narrow peaks and in dips. Those at the Fermi level are averaged over about 0.1 eV, so beside a steep edge they take in its tail.", "The rest of the states lies in shells that aren't named, such as most elements' outer s, or in no orbital, as between the atoms. Most metals' empty p shells aren't projected on, so their neighbours' counts and shares take in part of that weight.", "The d shell of La is wide enough to take in part of the neighbours' states, so its weight in the filled states and at the Fermi level can be too high.", "The f shell of La is empty in the free atom, so its count is mixed in from other states, and its weight in the filled states and at the Fermi level depends much on the projection.", "These states are calculated without spin–orbit coupling, which would split Pt 5d."], "values": {"filled_shells": {"La 5d": {"electrons_per_atom": 2.1, "centre_eV": -1.82, "lower_mark_eV": -5.8, "upper_mark_eV": -0.2}, "La 4f": {"electrons_per_atom": 0.1, "centre_eV": -1.32, "lower_mark_eV": -4.3, "upper_mark_eV": -0.2}, "Pt 5d": {"electrons_per_atom": 8.9, "centre_eV": -3.43, "lower_mark_eV": -4.6, "upper_mark_eV": -2.3}, "Ga 4s": {"electrons_per_atom": 1.2, "centre_eV": -6.04, "lower_mark_eV": -7.7, "upper_mark_eV": -2.5}, "Ga 4p": {"electrons_per_atom": 2.1, "centre_eV": -1.81, "lower_mark_eV": -5.1, "upper_mark_eV": -0.3}}, "states_at_the_fermi_level_per_eV_per_atom": 0.72, "mean_states_per_eV_per_atom_in_ranges_from_the_fermi_level": {"−1.5 to 0 eV": 0.8, "−0.3 to 0 eV": 0.81, "0 to 0.3 eV": 0.75, "0 to 1.5 eV": 0.7}, "shares_at_the_fermi_level_percent": {"La 5d": 44, "Ga 4p": 36, "La 4f": 5, "Pt 5d": 4, "Ga 4s": 2, "the rest": 8}, "states_at_the_fermi_level_per_eV_per_atom_of_its_element": {"La 5d": 0.74, "La 4f": 0.086, "Pt 5d": 0.22, "Ga 4s": 0.03, "Ga 4p": 0.61}}, "structure": {"cell": {"a": 11.353, "b": 4.488, "c": 14.775, "beta": 108.69}, "sites": [["La", "4i", 0.0275, 0, 0.3861], ["La", "4i", 0.1085, 0, 0.9203], ["La", "4i", 0.2348, 0, 0.235], ["Pt", "4i", 0.2568, 0, 0.612], ["Ga", "4i", 0.3392, 0, 0.4621], ["Ga", "4i", 0.4011, 0, 0.9256], ["Ga", "4i", 0.4666, 0, 0.7674]], "relaxed_in": "r²SCAN", "starting_structure": "a guess, made by putting other elements into a known structure and scaling its cell"}, "ground_state": {"method": "r²SCAN", "program": "our DFT code", "energy_above_hull_meV_per_atom": 66, "magnetic_order": "none"}, "notes_on_the_results": {"notes": ["Within 1.5 eV of the Fermi level the density of states, per eV and atom and averaged over about 0.1 eV, is highest (1.08) at +0.40 eV. It stays above half of that from −1.53 to +0.97 eV, which reaches beyond those 1.5 eV. Within 1.5 eV of the Fermi level it is lowest (0.38) at +1.10 eV."]}, "run_times": {"this_property": ["Our DFT code, r²SCAN single point with density of states (14 atoms, 9×9×9 k-mesh, 16×16×16 k-mesh for the density of states): 4.7 min on 16 vCPUs (AMD EPYC)."]}}